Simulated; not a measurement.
{"material": "P-4m2 AlGaAs₂(112) [zincblende (110)] on P-4m2 HgCdTe₂(100) [zincblende (110)]", "family": "junctions of semiconductors and insulators", "design": {"substrate": "HgCdTe2", "film": "AlGaAs2", "fit": 1}, "method": "One abrupt interface between two stoichiometric slabs in vacuum, at 0 K, with the film strained to the substrate. Indices are on the axes of each space group's standard setting. Each crystal was relaxed beforehand in r²SCAN+rVV10 in VASP. The learned potential PET-MAD ranked its faces and endings, and with D3 chose the arrangement, and but for magnetic metals and some other magnets set the film's thinning and inner displacements and each slab's far face, which DFT holds as they are. r²SCAN+rVV10 in our DFT code (PAW, 480 eV, dipole correction) relaxed up to 6 Å on each side of the interface, and the same atoms of each slab alone, for up to three pairs of endings. The values are those of the pair with the highest work of separation less the cost of its two cuts, which is the potential's less what the bare slabs gain in DFT. Band edges are those of the unstrained bulk crystals in HSE06, plus any spin–orbit shift from r²SCAN in VASP, lined up by the atoms' potentials in each slab's middle, and followed to the interface along any field there.", "check_against_measurements": {"summary": "The valence offsets were compared with published measurements on 103 pairs, whatever face was measured, and the conduction offsets on 40, many of them derived from measured gaps. They were 0.91 and 0.93 eV off (root mean square). Half of the valence offsets were within 0.38 eV, but 19 missed by over 1 eV, and the worst by 3.9 eV. Sorted afterwards, those with a face that is said to be made neutral by a partly filled plane, or with a warning of a field, did no better than predicting no change, and those with a gap of over 6 eV were about 1.2 eV off. The work and the dipole are unchecked. About a fifth of the library was added after this comparison: most of its magnets, ordered alloys and semimetals, every crystal of over 24 atoms, and those with Pr, Nd or a noble gas.", "properties": {"valence offset": {"bar": "missed, with a mean error in a change of 0.92 eV, against a bar of 0.35 and 1.76 for predicting no change", "least_change_taken_as_resolved": "0.95 eV"}, "conduction offset": {"bar": "missed, with a mean error in a change of 0.70 eV, against a bar of 0.35 and 1.42 for predicting no change", "least_change_taken_as_resolved": "0.95 eV"}}}, "warnings": ["Spin–orbit coupling may close or invert HgCdTe₂'s gap, which these edges don't allow for, so they may be out by a few tenths of an eV.", "Under this face, HgCdTe₂'s ordered cell has planes with unlike shares of Hg and Cd, where a random alloy's are alike. So its bare levels and the values belong to this ordering and ending, and needn't be the alloy's.", "HgCdTe₂ is a small ordered cell, which stands for a crystal whose mixed atoms are usually disordered. Its gap and band edges may differ from a random one's by a few tenths of an eV.", "AlGaAs₂ is a small ordered cell, which stands for a crystal whose mixed atoms are usually disordered. Its gap and band edges may differ from a random one's by a few tenths of an eV.", "Nothing tests how far the two crystals would react in time, or whether this interface could be grown. Other faces, endings or oxygen contents can give very different values."], "caution": "Some of these results are doubtful; see the notes after them.", "substrate": {"formula": "HgCdTe2", "space_group": "P-4m2", "lattice_lengths_A": [4.609, 4.609, 6.555], "face": "(100)", "cells_in_the_ending": 1, "outer_planes_before_relaxing": "HgTe, CdTe at 2.3 Å", "on_the_relaxed_bare_face": "each element's outermost atom lies at a depth of 0.0 Å for Te, 0.8 Å for Hg and 2.4 Å for Cd", "hse06_gap_eV": 0.43, "r2scan_rvv10_gap_without_spin_orbit_coupling_eV": 0.29, "spin_orbit_coupling_included": true, "bare_ionisation_energy_eV": 5.21, "bare_electron_affinity_eV": 4.78}, "film": {"formula": "AlGaAs2", "space_group": "P-4m2", "lattice_lengths_A": [3.996, 3.996, 5.672], "face": "(112)", "cells_in_the_ending": 1, "outer_planes_before_relaxing": "AlGaAs₂, AlGaAs₂ at 2.0 Å", "on_the_relaxed_bare_face": "each element's outermost atom lies at a depth of 0.0 Å for As, 0.7 Å for Ga and 0.7 Å for Al", "note": "The lattice lengths are the unstrained crystal's, and the bare levels the strained film's.", "hse06_gap_eV": 1.75, "r2scan_rvv10_gap_without_spin_orbit_coupling_eV": 1.46, "spin_orbit_coupling_included": true, "bare_ionisation_energy_eV": 5.47, "bare_electron_affinity_eV": 3.72}, "fit": "2 cells of AlGaAs₂(112) on 3 of HgCdTe₂(100), with [11-1] along [011], in 90.6 Å² and 148 atoms; the film is strained by +0.4% and −0.2% in the plane and +0.1% along its normal", "values": {"valence_offset_eV": -0.05, "conduction_offset_eV": 1.27, "work_of_separation_J_per_m2": 0.5, "shortest_distance_across_A": 2.47, "interface_dipole_eV": 0.21, "alignment": "between types I and II, as the two valence edges are nearly level"}, "standard_errors": {}, "definitions": {"valence_offset_eV": "The film's valence edge less the substrate's.", "conduction_offset_eV": "The film's conduction edge less the substrate's.", "work_of_separation_J_per_m2": "The energy to part the interface into two relaxed slabs, with the film still strained.", "shortest_distance_across_A": "The shortest distance between an atom of the substrate and one of the film.", "interface_dipole_eV": "How far joining raises the film's levels against the substrate's, from where a common vacuum level puts them."}, "search": ["the learned potential PET-MAD, with D3's dispersion, relaxed 32 placings of 2 pairs of endings, and has a work of separation of 0.53 J/m² for this one", "HgCdTe₂ ends, before relaxing and in one cell of its face, in HgTe, CdTe at 2.3 Å", "AlGaAs₂ ends, before relaxing and in one cell of its face, in AlGaAs₂, AlGaAs₂ at 2.0 Å", "HgCdTe₂'s indices are on its ordered cell's axes, and its (100) is the (110) face of its parent zincblende", "AlGaAs₂'s indices are on its ordered cell's axes, and its (112) is the (110) face of its parent zincblende"], "other_endings": ["in the same DFT with HgCdTe₂ ending in CdTe, HgTe at 2.3 Å, which ranks 0.07 J/m² behind: valence offset +0.00 eV, conduction offset +1.31 eV, dipole +0.36 eV and work of separation 0.44 J/m², with a bare ionisation energy of 5.10 eV for HgCdTe₂ and Ga–Cd nearest across (its joined cell's furthest atom, of Cd, moved 0.80 Å)"], "bonding": "shortest distance across 2.47 Å (Ga–Hg, the film's atom first); contacts within 1.17 times their covalent radii and 0.7 Å of both atoms' shortest: Ga–Hg 1.1 per nm² at 2.47 Å, Al–Hg 1.1 per nm² at 2.52 Å, As–Te 2.2 per nm² at 2.58–2.66 Å, As–Hg 1.1 per nm² at 2.59 Å, Al–Te 1.1 per nm² at 2.66 Å, Ga–Te 1.1 per nm² at 2.75 Å", "structure": {"cell_A": [[4.609, 6.555, 0.0], [-9.218, 6.555, 0.0], [0.0, 0.0, 57.6]], "symbols": "Cd Te Hg Te Cd Te Hg Te Cd Te Hg Te Cd Te Hg Te Cd Te Hg Te Cd Te Hg Te Cd Te Hg Te Cd Te Hg Te Cd Te Hg Te Cd Te Hg Te Cd Te Hg Te Cd Te Hg Te Cd Te Hg Te Cd Te Hg Te Cd Te Hg Te As Ga Al As As Ga Al As As Ga Al As As Ga Al As As Ga Al As As Ga Al As As Ga Al As As Ga Al As As Ga Al As As Ga Al As As Ga Al As As Ga Al As As Ga Al As As Ga Al As As Ga Al As As Ga Al As As Ga Al As As Ga Al As As Ga Al As As Ga Al As As Ga Al As As Ga Al As", "substrate_atoms": 60, "positions_from_the_learned_potential_A": [[-2.3, 9.4, 7.88], [-4.61, 8.07, 7.06], [-4.61, 6.68, 9.48], [-6.91, 4.98, 9.65], [-2.3, 9.83, 11.9], [-4.61, 8.2, 11.9], [-4.61, 6.56, 14.21], [-2.3, 11.46, 14.21], [-2.3, 9.83, 16.51], [-4.61, 8.2, 16.51], [-4.61, 6.56, 18.81], [-2.3, 11.46, 18.81], [-2.3, 9.83, 21.12], [-4.61, 8.2, 21.12], [-4.61, 6.56, 23.42], [-2.3, 11.46, 23.42], [-2.47, 9.77, 25.69], [-4.71, 8.09, 25.85], [-3.65, 7.59, 28.45], [-2.05, 10.96, 28.62], [-6.91, 9.4, 7.88], [0.0, 1.51, 7.06], [0.0, 0.12, 9.48], [2.31, 4.98, 9.65], [-6.91, 9.83, 11.9], [-0.0, 1.65, 11.9], [0.0, 0.0, 14.21], [2.3, 4.91, 14.21], [-6.91, 9.83, 16.51], [-0.0, 1.65, 16.51], [0.0, 0.0, 18.81], [2.3, 4.91, 18.81], [-6.91, 9.83, 21.12], [-0.0, 1.65, 21.12], [0.0, 0.0, 23.42], [2.3, 4.91, 23.42], [2.27, 3.26, 25.7], [-0.14, 1.87, 25.46], [-0.08, 1.17, 28.12], [2.82, 4.99, 27.81], [-2.3, 2.85, 7.88], [0.0, 8.07, 7.06], [0.0, 6.68, 9.48], [-2.3, 4.98, 9.65], [-2.3, 3.28, 11.9], [0.0, 8.2, 11.9], [0.0, 6.56, 14.21], [-2.3, 4.91, 14.21], [-2.3, 3.28, 16.51], [0.0, 8.2, 16.51], [0.0, 6.56, 18.81], [-2.3, 4.91, 18.81], [-2.3, 3.28, 21.12], [0.0, 8.2, 21.12], [0.0, 6.56, 23.42], [-2.3, 4.91, 23.42], [-2.54, 3.46, 25.79], [-0.07, 8.24, 25.77], [0.62, 6.69, 28.02], [-1.17, 4.3, 28.13], [-1.74, 4.62, 50.54], [-6.17, 10.21, 49.86], [-8.47, 6.95, 49.87], [0.54, 7.91, 50.53], [-0.75, 1.45, 48.3], [-0.76, 3.91, 48.39], [1.55, 7.2, 48.41], [1.55, 4.74, 48.29], [0.43, 7.98, 46.34], [0.42, 0.61, 46.3], [2.72, 3.9, 46.29], [-1.88, 4.72, 46.32], [1.55, 4.73, 44.32], [1.56, 7.18, 44.32], [-0.75, 3.9, 44.31], [-0.74, 1.45, 44.31], [-1.9, 4.73, 42.31], [2.71, 3.91, 42.31], [0.41, 0.63, 42.31], [0.41, 8.01, 42.31], [-0.74, 1.46, 40.31], [-0.74, 3.92, 40.31], [1.56, 7.19, 40.31], [1.57, 4.74, 40.31], [0.41, 8.02, 38.31], [0.42, 0.65, 38.31], [2.72, 3.92, 38.3], [-1.88, 4.75, 38.3], [1.57, 4.75, 36.3], [1.57, 7.21, 36.3], [-0.73, 3.93, 36.3], [-0.73, 1.47, 36.3], [-1.82, 4.73, 34.27], [2.64, 3.93, 34.24], [0.37, 0.66, 34.29], [0.47, 8.01, 34.27], [-0.74, 1.42, 32.24], [-0.76, 3.86, 32.2], [1.53, 7.15, 32.21], [1.59, 4.71, 32.1], [0.2, 7.9, 30.28], [-8.49, 7.25, 30.42], [-6.22, 10.38, 30.19], [-2.32, 4.72, 30.4], [-6.35, 7.9, 50.54], [-1.56, 6.93, 49.86], [-3.86, 3.67, 49.87], [-4.07, 11.19, 50.53], [-5.36, 4.73, 48.3], [-5.37, 7.19, 48.39], [-3.06, 10.48, 48.41], [-3.05, 8.02, 48.29], [-4.18, 11.26, 46.34], [-4.19, 3.89, 46.3], [-1.89, 7.18, 46.29], [-6.49, 8.0, 46.32], [-3.06, 8.0, 44.32], [-3.05, 10.46, 44.32], [-5.36, 7.18, 44.31], [-5.35, 4.73, 44.31], [-6.51, 8.01, 42.31], [-1.9, 7.19, 42.31], [-4.2, 3.91, 42.31], [-4.2, 11.29, 42.31], [-5.35, 4.74, 40.31], [-5.35, 7.2, 40.31], [-3.05, 10.47, 40.31], [-3.04, 8.02, 40.31], [-4.2, 11.3, 38.31], [-4.19, 3.92, 38.31], [-1.89, 7.2, 38.3], [-6.49, 8.02, 38.3], [-3.04, 8.03, 36.3], [-3.04, 10.49, 36.3], [-5.34, 7.21, 36.3], [-5.34, 4.75, 36.3], [-6.55, 8.03, 34.33], [-1.84, 7.18, 34.35], [-4.12, 3.91, 34.35], [-4.26, 11.33, 34.34], [-5.32, 4.81, 32.45], [-5.38, 7.31, 32.33], [-2.94, 10.47, 32.51], [-3.07, 8.05, 32.45], [-3.9, 11.34, 30.48], [-4.64, 3.76, 30.36], [-2.12, 7.18, 30.43], [-6.18, 7.97, 30.15]], "relaxed_positions_A": [[-2.3, 9.4, 7.88], [-4.61, 8.07, 7.06], [-4.61, 6.68, 9.48], [-6.91, 4.98, 9.65], [-2.3, 9.83, 11.9], [-4.61, 8.2, 11.9], [-4.61, 6.56, 14.21], [-2.3, 11.46, 14.21], [-2.3, 9.83, 16.51], [-4.61, 8.2, 16.51], [-4.61, 6.56, 18.81], [-2.3, 11.46, 18.81], [-2.3, 9.83, 21.12], [-4.61, 8.2, 21.12], [-4.61, 6.56, 23.42], [-2.3, 11.46, 23.42], [-2.51, 9.77, 25.74], [-4.73, 8.07, 25.83], [-3.64, 7.61, 28.46], [-2.03, 10.99, 28.6], [-6.91, 9.4, 7.88], [0.0, 1.51, 7.06], [0.0, 0.12, 9.48], [2.31, 4.98, 9.65], [-6.91, 9.83, 11.9], [0.0, 1.65, 11.9], [0.0, 0.0, 14.21], [2.3, 4.91, 14.21], [-6.91, 9.83, 16.51], [0.0, 1.65, 16.51], [0.0, 0.0, 18.81], [2.3, 4.91, 18.81], [-6.91, 9.83, 21.12], [0.0, 1.65, 21.12], [0.0, 0.0, 23.42], [2.3, 4.91, 23.42], [2.24, 3.22, 25.7], [-0.17, 1.87, 25.43], [-0.09, 1.15, 28.11], [2.8, 4.98, 27.77], [-2.3, 2.85, 7.88], [0.0, 8.07, 7.06], [0.0, 6.68, 9.48], [-2.3, 4.98, 9.65], [-2.3, 3.28, 11.9], [0.0, 8.2, 11.9], [0.0, 6.56, 14.21], [-2.3, 4.91, 14.21], [-2.3, 3.28, 16.51], [0.0, 8.2, 16.51], [0.0, 6.56, 18.81], [-2.3, 4.91, 18.81], [-2.3, 3.28, 21.12], [0.0, 8.2, 21.12], [0.0, 6.56, 23.42], [-2.3, 4.91, 23.42], [-2.56, 3.46, 25.82], [-0.1, 8.24, 25.75], [0.65, 6.72, 28.01], [-1.16, 4.32, 28.12], [-1.73, 4.62, 50.55], [-6.16, 10.21, 49.86], [-8.46, 6.94, 49.88], [0.55, 7.9, 50.54], [-0.74, 1.45, 48.31], [-0.75, 3.9, 48.39], [1.56, 7.19, 48.42], [1.56, 4.73, 48.3], [0.44, 7.98, 46.34], [0.43, 0.61, 46.3], [2.73, 3.9, 46.3], [-1.87, 4.72, 46.32], [1.56, 4.72, 44.32], [1.57, 7.18, 44.32], [-0.74, 3.9, 44.31], [-0.73, 1.44, 44.32], [-1.89, 4.73, 42.32], [2.72, 3.91, 42.32], [0.42, 0.63, 42.31], [0.42, 8.0, 42.31], [-0.73, 1.45, 40.31], [-0.73, 3.91, 40.31], [1.57, 7.19, 40.31], [1.58, 4.73, 40.31], [0.42, 8.02, 38.31], [0.43, 0.64, 38.31], [2.73, 3.92, 38.31], [-1.87, 4.74, 38.31], [1.58, 4.74, 36.31], [1.58, 7.2, 36.31], [-0.72, 3.92, 36.3], [-0.72, 1.47, 36.3], [-1.81, 4.72, 34.27], [2.66, 3.92, 34.24], [0.38, 0.66, 34.29], [0.48, 8.0, 34.27], [-0.73, 1.43, 32.24], [-0.75, 3.86, 32.2], [1.55, 7.16, 32.21], [1.61, 4.71, 32.1], [0.23, 7.91, 30.27], [-8.49, 7.27, 30.39], [-6.22, 10.38, 30.17], [-2.31, 4.73, 30.4], [-6.34, 7.89, 50.55], [-1.55, 6.93, 49.86], [-3.85, 3.67, 49.88], [-4.06, 11.18, 50.54], [-5.35, 4.72, 48.31], [-5.36, 7.18, 48.39], [-3.05, 10.47, 48.42], [-3.04, 8.01, 48.3], [-4.17, 11.25, 46.34], [-4.18, 3.88, 46.3], [-1.88, 7.18, 46.3], [-6.47, 7.99, 46.32], [-3.05, 8.0, 44.32], [-3.04, 10.46, 44.32], [-5.35, 7.17, 44.31], [-5.34, 4.72, 44.32], [-6.5, 8.0, 42.32], [-1.89, 7.18, 42.32], [-4.19, 3.9, 42.31], [-4.19, 11.28, 42.31], [-5.34, 4.73, 40.31], [-5.34, 7.19, 40.31], [-3.04, 10.46, 40.31], [-3.03, 8.01, 40.31], [-4.19, 11.29, 38.31], [-4.18, 3.92, 38.31], [-1.88, 7.19, 38.31], [-6.48, 8.02, 38.31], [-3.03, 8.02, 36.31], [-3.03, 10.48, 36.31], [-5.33, 7.2, 36.3], [-5.33, 4.75, 36.3], [-6.53, 8.03, 34.32], [-1.82, 7.17, 34.35], [-4.11, 3.9, 34.33], [-4.26, 11.32, 34.34], [-5.32, 4.81, 32.44], [-5.37, 7.31, 32.31], [-2.95, 10.46, 32.5], [-3.05, 8.04, 32.46], [-3.9, 11.35, 30.45], [-4.63, 3.77, 30.35], [-2.1, 7.19, 30.41], [-6.17, 7.97, 30.14]], "largest_force_eV_per_A": 0.022}, "notes_on_the_results": {"warnings": ["The joined cell has rearranged, moving an atom of Hg in HgCdTe₂ by 1.5 Å, and another search could end elsewhere.", "The crystals have begun to react or mix, and the values include that. These atoms have lost at least half of their shortest bonds to their own crystal, and are bonded to the other: 1 Hg of HgCdTe₂ (from Te to Al) and 1 Te of HgCdTe₂ (from Hg to As)."]}, "run_times": ["structure search with the learned potential PET-MAD and D3 (148 atoms): 405 s on 16 vCPUs (AMD EPYC).", "r²SCAN+rVV10 potentials and edges of a bulk crystal in our DFT code, 2 runs (4 atoms): 4 to 7 s each on 16 vCPUs (AMD EPYC, Intel Xeon).", "HSE06 band edges of a bulk crystal in our DFT code, 2 runs (4 atoms): 8 to 9 s each on 16 vCPUs (AMD EPYC).", "r²SCAN+rVV10 relaxation of a slab in our DFT code, 5 runs (60 to 148 atoms): 36 to 642 s each on 16 vCPUs (AMD EPYC).", "r²SCAN+rVV10 single point of a slab in our DFT code, 5 runs (60 to 148 atoms): 59 to 401 s each on 16 vCPUs (AMD EPYC)."]}